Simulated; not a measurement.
{"formula": "Ba3Y2TcO9", "space_group": "P-3m1", "property": "orbital make-up of the electronic states", "method": {"name": "r²SCAN, with Löwdin's projections of the states", "program": "our DFT code", "known_error": "In our tests on 61 crystals, our DFT code and VASP agreed within 0.05 eV on a centre and 1 point on a share nine times in ten, but another choice of orbitals often changes a share by 10 to 60% of itself, and typically moves a centre by 0.1 eV, or by 0.3 for an early metal's d and 0.7 for a metal's p."}, "notes": ["Our DFT code projects the states on free atoms' orbitals, made orthogonal by Löwdin's method, and our own script averages over energy, so counts and shares are approximate.", "A shell's centre is the mean energy of the middle 80% of its filled states, over all its element's atoms, and its marks are the means around their 10% and 90% points. Its count includes its share of the bonds, so a formally empty shell has one too.", "What a shell has below the lowest energy that is counted, as in the 2s bands of N, O and F, is left out, so its count can be short.", "Energies are from the Fermi level, and states are counted down to −12 eV, or −17 for Ba 5p. A shell may have gaps between its marks, so its centre is a mean and needn't be a level. Weight in a distant band can pull a mark far out, and the centre too.", "Densities of states are of both spins, and are converged to about 5%, except beside narrow peaks and in dips. Those at the Fermi level are averaged over about 0.1 eV, so beside a steep edge they take in its tail.", "The rest of the states lies in shells that aren't named, such as most elements' outer s, or in no orbital, as between the atoms. Most metals' empty p shells aren't projected on, so their neighbours' counts and shares take in part of that weight.", "The empty d shell of Ba is projected on for the shares, and not for the counts.", "The d shells of Ba and Y are wide enough to take in part of the neighbours' states, so their weight in the filled states and at the Fermi level can be too high.", "These states are calculated without spin–orbit coupling, which would split Ba 5p.", "The remaining notes are on the crystal's structure and ground state.", "Without a U, r²SCAN can turn an insulating oxide or halide with moments into a metal.", "r²SCAN can give a metal moments that are too large, or that the real one lacks, and can choose the wrong order."], "caution": "The crystal's structure or ground state is in some doubt; see the notes after the results.", "values": {"filled_shells": {"Ba 5p": {"electrons_per_atom": 5.9, "centre_eV": -12.3, "lower_mark_eV": -12.5, "upper_mark_eV": -11.9}, "Y 4d": {"electrons_per_atom": 1.3, "centre_eV": -3.15, "lower_mark_eV": -5.1, "upper_mark_eV": -2.1}, "Tc 4d": {"electrons_per_atom": 4.3, "centre_eV": -5.59, "lower_mark_eV": -6.4, "upper_mark_eV": -1.6}, "O 2p": {"electrons_per_atom": 5.0, "centre_eV": -2.97, "lower_mark_eV": -5.5, "upper_mark_eV": -1.7}}, "states_at_the_fermi_level_per_eV_per_atom": 0.15, "mean_states_per_eV_per_atom_in_ranges_from_the_fermi_level": {"−1.5 to 0 eV": 0.16, "−0.3 to 0 eV": 0.2, "0 to 0.3 eV": 0.3, "0 to 1.5 eV": 0.22}, "shares_at_the_fermi_level_percent": {"Tc 4d": 52, "O 2p": 37, "Ba 5d": 4, "Y 4d": 3, "the rest": 3}, "states_at_the_fermi_level_per_eV_per_atom_of_its_element": {"Ba 5d": 0.033, "Y 4d": 0.034, "Tc 4d": 1.14, "O 2p": 0.091}}, "structure": {"cell": {"a": 6.026, "c": 7.335}, "sites": [["Ba", "1a", 0, 0, 0], ["Ba", "2d", "1/3", "2/3", 0.317], ["Y", "2d", "1/3", "2/3", 0.8278], ["Tc", "1b", 0, 0, 0.5], ["O", "3e", 0.5, 0, 0], ["O", "6i", 0.1517, 0.8483, 0.6476]], "relaxed_in": "r²SCAN", "starting_structure": "a guess, made by putting other elements into another crystal's structure, and relaxing or resizing it with learned potentials"}, "ground_state": {"method": "r²SCAN", "program": "our DFT code", "energy_above_hull_meV_per_atom": 9, "magnetic_order": "ferromagnetic", "kind_of_order_is_decided_in_this_method": false}, "notes_on_the_results": {"notes": ["Within 1.5 eV of the Fermi level the density of states, per eV and atom and averaged over about 0.1 eV, is highest (0.74) at −1.40 eV. Unaveraged, it is under 0.002, as in a gap or a very light band, from about −1.17 to −0.43 eV.", "The remaining notes are on the crystal's structure and ground state.", "The magnetic order is undecided, since the lowest states are too close to rank with confidence.", "The Tc ions lie on a symmetry axis and, by a rough count from the net moment, may have their d level partly filled. Uniform strains that split it led to no clearly lower state, but no run started from a Jahn–Teller distortion that alternates from ion to ion. So r²SCAN could have missed a gap that needs such a distortion, or an order of the orbitals or charges."]}, "run_times": {"this_property": ["Our DFT code, r²SCAN single point with density of states, 2 runs (15 atoms, 245 k-points, 1,521-point k-mesh for the density of states, spin-polarised): 54 to 75 s each on 16 vCPUs (Intel Xeon).", "Of these, the runs added for the analysis of the shells (methods run: r²SCAN) used 20 vCPU-minutes.", "Of these, the runs added for the analysis of the Fermi level (methods run: r²SCAN) used 14 vCPU-minutes.", "A calculation may also rest on runs that weren't added for it."]}}